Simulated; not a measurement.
{"solid": "WF6", "about": "A crystal that was tested as a rival to conductors in their atomic layer deposition. It may be unstable, or no solid at these temperatures. It was relaxed from a database's structure, with no shaking. No other forms were searched, so this needn't be the lowest or the usual one.", "method": "Plane-wave PAW DFT, with no Hubbard U or spin–orbit coupling. rev-vdW-DF2 made the structures, and the other functionals are single points on those. Each energy had a search for lower electronic states, and is extrapolated to no smearing. optB88-vdW is close kin to rev-vdW-DF2, so their agreement shows little, and RPBE has no dispersion, which leaves layered and molecular crystals strained or unbound. Every functional's thermal terms come from rev-vdW-DF2's harmonic phonons (by phonopy), at a fixed volume, with no electronic, magnetic or configurational entropy. Melting, sublimation and other changes of phase are ignored.", "lab_check": "This sort of solid hasn't been checked against measurements here.", "formation_in_eV_an_atom": {"from": "solid W and F₂ as an ideal gas at 1 bar", "static_energy": {"rev-vdW-DF2": -2.77, "r²SCAN+rVV10": -2.906, "optB88-vdW": -2.845, "RPBE": -2.639}, "agreement_on_that": "The methods agree on the sign, and range over 0.27 eV an atom, or 10% of their mean.", "enthalpy_at_298_K": {"rev-vdW-DF2": -2.75, "r²SCAN+rVV10": -2.885, "optB88-vdW": -2.825, "RPBE": -2.619}, "free_energy_at_200_°C": {"rev-vdW-DF2": -2.449, "r²SCAN+rVV10": -2.584, "optB88-vdW": -2.524, "RPBE": -2.318}, "free_energy_at_300_°C": {"rev-vdW-DF2": -2.387, "r²SCAN+rVV10": -2.523, "optB88-vdW": -2.462, "RPBE": -2.256}, "free_energy_at_400_°C": {"rev-vdW-DF2": -2.327, "r²SCAN+rVV10": -2.462, "optB88-vdW": -2.402, "RPBE": -2.196}}, "in_rev-vdW-DF2": {"space_group": "Pnma (62)", "volume_in_Å³_an_atom": 15.15, "shortest_distances_in_Å": {"F–F": 2.615, "F–W": 1.851}, "structure": {"cell": {"a_Å": 9.58, "b_Å": 8.733, "c_Å": 5.069, "alpha": 90.0, "beta": 90.0, "gamma": 90.0}, "fractional_positions": "W 0.8721 0.2500 0.0856; W 0.6279 0.7500 0.5856; W 0.1279 0.7500 0.9144; W 0.3721 0.2500 0.4144; F 0.2382 0.9000 0.0664; F 0.2618 0.1000 0.5664; F 0.7618 0.4000 0.9336; F 0.7382 0.6000 0.4336; F 0.4865 0.2500 0.7090; F 0.0135 0.7500 0.2090; F 0.5135 0.7500 0.2910; F 0.9865 0.2500 0.7910; F 0.2580 0.2500 0.1188; F 0.2420 0.7500 0.6188; F 0.7420 0.7500 0.8812; F 0.7580 0.2500 0.3812; F 0.4826 0.3997 0.2611; F 0.0174 0.6003 0.7611; F 0.5174 0.8997 0.7389; F 0.9826 0.1003 0.2389; F 0.5174 0.6003 0.7389; F 0.9826 0.3997 0.2389; F 0.4826 0.1003 0.2611; F 0.0174 0.8997 0.7611; F 0.2618 0.4000 0.5664; F 0.2382 0.6000 0.0664; F 0.7382 0.9000 0.4336; F 0.7618 0.1000 0.9336"}, "phonons": {"atoms_in_the_supercell": 56, "highest_in_cm⁻¹_with_no_LO–TO_splitting": 736, "zero_point_energy_in_eV_an_atom": 0.057, "entropy_at_298_K_in_J/K_a_mole_of_formula_units": 208.7}}, "Kohn–Sham_gap_in_eV_on_the_k-mesh,_which_can_miss_the_band_edges_or_a_crossing": {"rev-vdW-DF2": 5.04, "r²SCAN+rVV10": 5.49, "optB88-vdW": 5.05, "RPBE": 5.12}, "doubts": ["Some of these results are doubtful; see the notes after them."], "notes_on_the_results": {"doubts": ["1.4% of its modes are imaginary, down to 26i cm⁻¹, so either this structure would distort or the supercell or its k-mesh is too small. They count as 50 cm⁻¹, which makes its entropy doubtful."]}, "run_times": ["rev-vdW-DF2 relaxation of a crystal (28 atoms): 10 s on 16 vCPUs (AMD EPYC).", "rev-vdW-DF2 single point, with a search for lower electronic states (28 atoms): 15 s on 16 vCPUs (AMD EPYC).", "r²SCAN+rVV10 single point, with a search for lower electronic states (28 atoms): 23 s on 16 vCPUs (AMD EPYC).", "optB88-vdW single point, with a search for lower electronic states (28 atoms): 11 s on 16 vCPUs (AMD EPYC).", "RPBE single point, with a search for lower electronic states (28 atoms): 11 s on 16 vCPUs (AMD EPYC).", "rev-vdW-DF2 forces for phonopy's finite displacements, in the DFT code (56 atoms): 109 s on 16 vCPUs (AMD EPYC)."]}